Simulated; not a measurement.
{"material": "P-6m2 NbN(10-10) on C2/c ZnSiO₃(010)", "family": "metals on semiconductors and insulators", "design": {"substrate": "ZnSiO3", "film": "NbN P-6m2", "fit": 1}, "method": "One abrupt interface between two stoichiometric slabs in vacuum, at 0 K, with the film strained to the substrate. Indices are on the axes of each space group's standard setting. Each crystal was relaxed beforehand in r²SCAN+rVV10 in VASP. The learned potential PET-MAD ranked its faces and endings, and with D3 chose the arrangement, and but for magnetic metals and some other magnets set the film's thinning and inner displacements and each slab's far face, which DFT holds as they are. r²SCAN+rVV10 in our DFT code (PAW, 480 eV, dipole correction) relaxed up to 6 Å on each side of the interface, and the same atoms of each slab alone, for up to three pairs of endings. The values are those of the pair with the highest work of separation less the cost of its two cuts, which is the potential's less what the bare slabs gain in DFT. Band edges are those of the unstrained bulk crystals in HSE06, plus any spin–orbit shift from r²SCAN in VASP, lined up by the atoms' potentials in each slab's middle, and followed to the interface along any field there.", "check_against_measurements": {"summary": "The barriers were compared with published measurements on 249 pairs, whatever face was measured and with a pair's two barriers related by its measured gap, and were 0.45 eV off for electrons and 0.53 for holes (root mean square), with the largest misses on wide gaps. Their differences between two substrates under one metal beat predicting none, though for electrons only narrowly without the gaps of over 5 eV, but those between two metals on one substrate didn't: they were 0.44 eV off against 0.38, though 70% of those measured at 0.2 eV or more had the right sign. The works were compared with those of 62 pairs, mostly from liquid drops on ceramics or glass and then raised by 28% (the median by which the solid metals' calculated surface energies exceed their liquids' measured surface tensions), and were 0.76 J/m² too high on average, most of all on nitrides, SiC and diamond, and their differences were worse than predicting none (1.04 against 0.54 J/m²). The dipole is unchecked. Where two metals' barriers were calculated to differ by 0.65 eV or more, the measured difference was typically a third of that, so a ranking of metals is the calculation's, and may not hold in real contacts. The 25 electron barriers that were calculated at 0.6 eV or less, with 1.5 eV or more for holes, were 0.5 eV too low on average. About a fifth of the library was added after this comparison: most of its magnets, ordered alloys and semimetals, every crystal of over 24 atoms, and those with Pr, Nd or a noble gas. Eleven electron barriers with those metals, seven of them Cr's, were then 0.77 eV off, or 0.43 without Cr on BN, which was 2.2 eV too low. Three more were stopped unfinished.", "properties": {"electron barrier": {"bar": "missed, with an error in a change of substrate of 0.63 eV, against a bar of 0.40 and 1.31 for predicting no change", "least_change_taken_as_resolved": "0.65 eV"}, "hole barrier": {"bar": "missed, with an error in a change of substrate of 0.80 eV, against a bar of 0.40 and 1.71 for predicting no change", "least_change_taken_as_resolved": "0.8 eV"}}, "failed": {"a barrier's change between two metals on one substrate": "an error of 0.44 eV, against a bar of 0.40 and 0.38 for predicting no change", "work of separation": "an error in a change of 1.04 J/m², against a bar of 0.45 and 0.54 for predicting no change"}}, "warnings": ["Nothing tests how far the two crystals would react in time, or whether this interface could be grown. Other faces, endings or oxygen contents can give very different values."], "caution": "Some of these results are doubtful; see the notes after them.", "substrate": {"formula": "ZnSiO3", "space_group": "C2/c", "lattice_lengths_A": [9.714, 9.108, 5.284], "face": "(010)", "cells_in_the_ending": 1, "outer_planes_before_relaxing": "ZnO₂, ZnSi₂O₂ at 1.6 Å, O₂ at 2.1 Å, O₂ at 2.7 Å (the cut goes through a plane of Zn₂O₄, and leaves it partly filled, with ZnO₂)", "on_the_relaxed_bare_face": "each element's outermost atom lies at a depth of 0.0 Å for O, 0.1 Å for Zn and 1.4 Å for Si", "hse06_gap_eV": 5.55, "r2scan_rvv10_gap_without_spin_orbit_coupling_eV": 4.15, "spin_orbit_coupling_included": true, "bare_ionisation_energy_eV": 8.54, "bare_electron_affinity_eV": 2.99}, "film": {"formula": "NbN", "space_group": "P-6m2", "lattice_lengths_A": [2.948, 2.948, 2.873], "face": "(10-10)", "cells_in_the_ending": 1, "outer_planes_before_relaxing": "N, Nb at 0.9 Å, N at 2.6 Å", "on_the_relaxed_bare_face": "each element's outermost atom lies at a depth of 0.0 Å for N and 0.6 Å for Nb", "note": "The lattice lengths are the unstrained crystal's, and the bare levels the strained film's.", "bare_work_function_eV": 5.43}, "fit": "11 cells of NbN(10-10) on 2 of ZnSiO₃(010), with [1-21-9] along [101], in 95.8 Å² and 270 atoms; the film is strained by +4.2% and −1.3% in the plane and −0.8% along its normal", "values": {"electron_barrier_eV": 1.96, "hole_barrier_eV": 3.59, "work_of_separation_J_per_m2": 0.71, "shortest_distance_across_A": 1.97, "interface_dipole_eV": 0.49}, "standard_errors": {}, "definitions": {"electron_barrier_eV": "The substrate's conduction edge less the Fermi level.", "hole_barrier_eV": "The Fermi level less the substrate's valence edge.", "work_of_separation_J_per_m2": "The energy to part the interface into two relaxed slabs, with the film still strained.", "shortest_distance_across_A": "The shortest distance between an atom of the substrate and one of the film.", "interface_dipole_eV": "How far joining raises the film's levels against the substrate's, from where a common vacuum level puts them."}, "search": ["the learned potential PET-MAD, with D3's dispersion, relaxed 32 placings, and has a work of separation of 0.75 J/m² for this one", "ZnSiO₃ ends, before relaxing and in one cell of its face, in ZnO₂, ZnSi₂O₂ at 1.6 Å, O₂ at 2.1 Å, O₂ at 2.7 Å (the cut goes through a plane of Zn₂O₄, and leaves it partly filled, with ZnO₂)", "NbN ends, before relaxing and in one cell of its face, in N, Nb at 0.9 Å, N at 2.6 Å"], "other_endings": [], "bonding": "shortest distance across 1.97 Å (N–Zn, the film's atom first); contacts within 1.17 times their covalent radii and 0.7 Å of both atoms' shortest: N–Zn 2.1 per nm² at 1.97–2.00 Å, Nb–O 4.2 per nm² at 2.22–2.38 Å", "structure": {"cell_A": [[1.798, 9.067, 0.0], [-10.567, 0.0, 0.0], [0.0, 0.0, 44.8]], "symbols": "Zn O O Zn Si Si O O O O O O O O Si Si Zn Zn O O O O Zn Zn Si Si O O O O O O O O Si Si Zn Zn O O O O Zn Zn Si Si O O O O O O O O Si Si Zn Zn O O O O Zn Zn Si Si O O O O O O O O Si Si Zn O O Zn Zn O O Zn Si Si O O O O O O O O Si Si Zn Zn O O O O Zn Zn Si Si O O O O O O O O Si Si Zn Zn O O O O Zn Zn Si Si O O O O O O O O Si Si Zn Zn O O O O Zn Zn Si Si O O O O O O O O Si Si Zn O O Zn Nb N Nb N Nb N Nb N Nb N Nb N Nb N Nb N Nb N Nb N Nb N Nb N Nb N Nb N Nb N Nb N Nb N Nb N Nb N Nb N Nb N Nb N Nb N Nb N Nb N Nb N Nb N Nb N Nb N Nb N Nb N Nb N Nb N Nb N Nb N Nb N Nb N Nb N Nb N Nb N Nb N Nb N Nb N Nb N Nb N Nb N Nb N Nb N Nb N Nb N Nb N Nb N Nb N Nb N Nb N", "substrate_atoms": 160, "positions_from_the_learned_potential_A": [[-1.32, 0.0, 7.34], [-0.88, 7.88, 7.24], [-5.25, 1.19, 7.24], [-3.06, 4.53, 8.79], [-1.4, 7.21, 8.6], [-4.72, 1.85, 8.6], [-1.5, 5.59, 8.62], [0.65, 3.48, 8.63], [-2.92, 7.74, 9.05], [-3.2, 1.32, 9.04], [-0.55, 1.36, 9.74], [-0.29, 7.71, 9.73], [-2.09, 3.4, 10.23], [-4.04, 5.66, 10.23], [-2.07, 1.77, 10.16], [1.23, 7.29, 10.16], [-0.42, 4.53, 10.22], [-3.06, 4.53, 11.67], [-2.42, 1.08, 11.57], [1.57, 7.99, 11.57], [0.66, 3.45, 11.75], [-1.51, 5.62, 11.75], [-3.96, 0.0, 11.78], [0.48, 9.07, 13.0], [0.35, 2.75, 13.17], [-1.2, 6.32, 13.17], [-4.94, 1.12, 13.17], [-1.19, 7.95, 13.17], [-1.12, 3.24, 13.69], [0.27, 5.82, 13.69], [-2.37, 5.82, 14.2], [-3.76, 3.24, 14.2], [1.45, 7.95, 14.71], [-2.3, 1.12, 14.71], [-3.84, 6.32, 14.71], [-2.29, 2.75, 14.71], [-2.16, 9.07, 14.89], [0.48, 9.07, 16.1], [-4.15, 5.64, 16.15], [-1.98, 3.43, 16.15], [-1.08, 7.96, 16.29], [-5.04, 1.1, 16.29], [-0.42, 4.53, 16.34], [-3.06, 4.53, 17.55], [-1.39, 7.28, 17.72], [-4.74, 1.78, 17.72], [-1.4, 5.65, 17.72], [0.55, 3.41, 17.72], [-2.86, 7.78, 18.24], [-3.27, 1.29, 18.24], [-0.63, 1.29, 18.75], [-0.22, 7.78, 18.75], [-2.09, 3.41, 19.27], [-4.04, 5.65, 19.27], [-2.09, 1.78, 19.27], [1.25, 7.28, 19.27], [-0.42, 4.53, 19.44], [-3.07, 4.57, 20.62], [-2.4, 1.09, 20.7], [1.54, 7.97, 20.71], [0.66, 3.48, 20.95], [-1.49, 5.6, 20.97], [-2.15, 9.04, 20.76], [0.48, 9.06, 22.18], [0.36, 2.74, 22.34], [-1.26, 6.34, 22.37], [-4.93, 1.09, 22.19], [-1.18, 7.97, 22.3], [-1.13, 3.21, 22.89], [0.13, 5.84, 23.1], [-2.46, 5.93, 23.41], [-3.94, 3.24, 23.28], [-8.97, 7.9, 23.92], [-2.45, 1.14, 23.89], [-3.97, 6.51, 23.78], [-2.41, 2.75, 23.83], [-3.98, 0.02, 23.82], [-4.73, 5.87, 25.05], [-2.23, 3.76, 25.06], [-0.47, 4.62, 24.84], [-6.61, 0.0, 7.34], [-6.16, 7.88, 7.24], [0.03, 1.19, 7.24], [-8.34, 4.53, 8.79], [-6.68, 7.21, 8.6], [-10.0, 1.85, 8.6], [-6.78, 5.59, 8.62], [-4.63, 3.48, 8.63], [-8.2, 7.74, 9.05], [-8.48, 1.32, 9.04], [-5.83, 1.36, 9.74], [-5.57, 7.71, 9.73], [-7.37, 3.4, 10.23], [-9.32, 5.66, 10.23], [-7.35, 1.77, 10.16], [-4.05, 7.29, 10.16], [-5.7, 4.53, 10.22], [-8.35, 4.53, 11.67], [-7.7, 1.08, 11.57], [-3.71, 7.99, 11.57], [-4.62, 3.45, 11.75], [-6.79, 5.62, 11.75], [-9.25, 0.0, 11.78], [-4.81, 9.07, 13.0], [-4.93, 2.75, 13.17], [-6.48, 6.32, 13.17], [-10.22, 1.12, 13.17], [-6.47, 7.95, 13.17], [-6.4, 3.24, 13.69], [-5.01, 5.82, 13.69], [-7.65, 5.82, 14.2], [-9.04, 3.24, 14.2], [-3.83, 7.95, 14.71], [-7.58, 1.12, 14.71], [-9.12, 6.32, 14.71], [-7.57, 2.75, 14.71], [-7.45, 9.07, 14.89], [-4.81, 9.07, 16.1], [-9.43, 5.64, 16.15], [-7.27, 3.43, 16.15], [-6.37, 7.96, 16.29], [-10.33, 1.1, 16.29], [-5.71, 4.53, 16.34], [-8.35, 4.53, 17.55], [-6.68, 7.28, 17.72], [-10.02, 1.78, 17.72], [-6.68, 5.65, 17.72], [-4.73, 3.41, 17.72], [-8.14, 7.78, 18.24], [-8.55, 1.29, 18.24], [-5.91, 1.29, 18.75], [-5.5, 7.78, 18.75], [-7.37, 3.41, 19.27], [-9.32, 5.65, 19.27], [-7.38, 1.78, 19.27], [-4.03, 7.28, 19.27], [-5.71, 4.53, 19.44], [-8.32, 4.53, 20.64], [-7.7, 1.09, 20.69], [-3.71, 7.97, 20.7], [-4.61, 3.42, 20.77], [-6.77, 5.69, 20.71], [-9.27, 0.02, 20.79], [-6.64, 0.01, 22.19], [-5.04, 2.7, 22.13], [-6.47, 6.35, 22.14], [-10.25, 1.11, 22.29], [-6.52, 7.97, 22.23], [-6.55, 3.11, 22.55], [-4.94, 5.96, 22.56], [-7.67, 5.77, 23.08], [-9.07, 3.17, 23.44], [-3.81, 8.11, 23.83], [-7.68, 1.03, 23.86], [-9.0, 6.29, 23.87], [-7.54, 2.65, 23.81], [-7.45, 9.04, 23.84], [-9.18, 5.32, 25.14], [-6.73, 3.29, 25.05], [-4.93, 3.96, 24.87], [-6.49, 3.36, 37.56], [-5.94, 1.29, 36.77], [-5.21, 2.53, 35.08], [-4.66, 0.47, 34.23], [-6.49, 3.35, 32.54], [-5.93, 1.29, 31.7], [-5.21, 2.53, 29.99], [-4.65, 0.46, 29.18], [-3.93, 1.67, 27.46], [-5.91, 1.24, 26.84], [-9.04, 5.01, 37.56], [-8.49, 2.94, 36.77], [-7.77, 4.18, 35.08], [-7.21, 2.12, 34.23], [-9.04, 5.0, 32.54], [-8.48, 2.94, 31.7], [-7.75, 4.17, 29.97], [-7.21, 2.12, 29.15], [-6.55, 3.35, 27.32], [-8.57, 2.9, 26.84], [-7.94, 0.88, 37.56], [-5.59, 7.88, 36.77], [-6.66, 0.05, 35.08], [-4.31, 7.06, 34.23], [-7.94, 0.88, 32.54], [-5.58, 7.88, 31.7], [-6.65, 0.05, 30.0], [-4.31, 7.06, 29.14], [-3.59, 8.3, 27.43], [-5.6, 7.94, 26.82], [0.07, 2.53, 37.56], [-9.94, 0.47, 36.77], [-9.22, 1.7, 35.08], [-6.87, 8.71, 34.23], [0.08, 2.53, 32.54], [-9.94, 0.46, 31.7], [-9.21, 1.71, 30.01], [-6.86, 8.71, 29.18], [-7.92, 0.87, 27.41], [-9.93, 0.46, 26.8], [-2.48, 4.18, 37.56], [-1.93, 2.11, 36.77], [-1.2, 3.35, 35.08], [-0.65, 1.29, 34.23], [-2.48, 4.17, 32.54], [-1.92, 2.11, 31.7], [-1.2, 3.35, 30.0], [-0.63, 1.27, 29.2], [0.09, 2.5, 27.49], [-1.91, 2.03, 26.92], [-5.04, 5.83, 37.56], [-4.48, 3.76, 36.77], [-3.76, 5.0, 35.08], [-3.21, 2.94, 34.23], [-5.03, 5.82, 32.54], [-4.48, 3.76, 31.7], [-3.76, 5.0, 29.97], [-3.21, 2.95, 29.15], [-2.46, 4.14, 27.36], [-4.48, 3.67, 26.77], [-7.59, 7.48, 37.56], [-7.04, 5.41, 36.77], [-6.32, 6.65, 35.08], [-5.76, 4.59, 34.23], [-7.59, 7.47, 32.54], [-7.03, 5.41, 31.7], [-6.3, 6.63, 29.99], [-5.76, 4.58, 29.12], [-5.02, 5.88, 27.26], [-7.01, 5.48, 26.83], [-1.38, 0.06, 37.56], [0.97, 7.06, 36.77], [-8.87, 8.3, 35.08], [-8.32, 6.24, 34.23], [-1.38, 0.05, 32.54], [0.98, 7.06, 31.7], [-8.86, 8.29, 30.02], [-8.3, 6.23, 29.16], [-7.58, 7.49, 27.46], [0.96, 7.14, 26.91], [-3.93, 1.71, 37.56], [-1.58, 8.71, 36.77], [-2.66, 0.88, 35.08], [-0.3, 7.89, 34.23], [-3.93, 1.7, 32.54], [-1.58, 8.71, 31.7], [-2.65, 0.88, 30.02], [-0.31, 7.9, 29.2], [-1.36, 0.05, 27.44], [-1.58, 8.71, 26.8], [-1.03, 6.65, 37.56], [-0.48, 4.59, 36.77], [0.25, 5.82, 35.08], [-9.77, 3.76, 34.23], [-1.03, 6.65, 32.54], [-0.47, 4.59, 31.7], [0.26, 5.81, 30.0], [-9.76, 3.76, 29.17], [-8.99, 5.04, 27.28], [-0.47, 4.6, 26.85], [-3.59, 8.3, 37.56], [-3.03, 6.24, 36.77], [-2.31, 7.47, 35.08], [-1.76, 5.41, 34.23], [-3.58, 8.3, 32.54], [-3.03, 6.23, 31.7], [-2.31, 7.46, 30.01], [-1.75, 5.4, 29.17], [-1.04, 6.67, 27.48], [-2.93, 6.26, 26.85]], "relaxed_positions_A": [[-1.32, 0.0, 7.34], [-0.88, 7.88, 7.24], [-5.25, 1.19, 7.24], [-3.06, 4.53, 8.79], [-1.4, 7.21, 8.6], [-4.72, 1.85, 8.6], [-1.5, 5.59, 8.62], [0.65, 3.48, 8.63], [-2.92, 7.74, 9.05], [-3.2, 1.32, 9.04], [-0.55, 1.36, 9.74], [-0.29, 7.71, 9.73], [-2.09, 3.4, 10.23], [-4.04, 5.66, 10.23], [-2.07, 1.77, 10.16], [1.23, 7.29, 10.16], [-0.42, 4.53, 10.22], [-3.06, 4.53, 11.67], [-2.42, 1.08, 11.57], [1.57, 7.99, 11.57], [0.66, 3.45, 11.75], [-1.51, 5.62, 11.75], [-3.96, 0.0, 11.78], [0.48, 9.07, 13.0], [0.35, 2.75, 13.17], [-1.2, 6.32, 13.17], [-4.94, 1.12, 13.17], [-1.19, 7.95, 13.17], [-1.12, 3.24, 13.69], [0.27, 5.82, 13.69], [-2.37, 5.82, 14.2], [-3.76, 3.24, 14.2], [1.45, 7.95, 14.71], [-2.3, 1.12, 14.71], [-3.84, 6.32, 14.71], [-2.29, 2.75, 14.71], [-2.16, 9.07, 14.89], [0.48, 9.07, 16.1], [-4.15, 5.64, 16.15], [-1.98, 3.43, 16.15], [-1.08, 7.96, 16.29], [-5.04, 1.1, 16.29], [-0.42, 4.53, 16.34], [-3.06, 4.53, 17.55], [-1.39, 7.28, 17.72], [-4.74, 1.78, 17.72], [-1.4, 5.65, 17.72], [0.55, 3.41, 17.72], [-2.86, 7.78, 18.24], [-3.27, 1.29, 18.24], [-0.63, 1.29, 18.75], [-0.22, 7.78, 18.75], [-2.09, 3.41, 19.27], [-4.04, 5.65, 19.27], [-2.09, 1.78, 19.27], [1.25, 7.28, 19.27], [-0.42, 4.53, 19.44], [-3.07, 4.57, 20.64], [-2.4, 1.09, 20.7], [1.55, 7.97, 20.7], [0.68, 3.48, 20.92], [-1.5, 5.61, 20.94], [-2.15, 9.05, 20.83], [0.48, 9.05, 22.23], [0.35, 2.74, 22.32], [-1.25, 6.34, 22.35], [-4.95, 1.1, 22.21], [-1.18, 7.96, 22.32], [-1.16, 3.2, 22.8], [0.17, 5.83, 23.01], [-2.44, 5.92, 23.4], [-3.93, 3.24, 23.26], [-8.98, 7.9, 23.88], [-2.44, 1.15, 23.86], [-3.95, 6.5, 23.78], [-2.4, 2.75, 23.79], [-3.96, 0.0, 23.9], [-4.74, 5.85, 25.02], [-2.2, 3.76, 25.02], [-0.46, 4.62, 24.88], [-6.61, 0.0, 7.34], [-6.16, 7.88, 7.24], [0.03, 1.19, 7.24], [-8.34, 4.53, 8.79], [-6.68, 7.21, 8.6], [-10.0, 1.85, 8.6], [-6.78, 5.59, 8.62], [-4.63, 3.48, 8.63], [-8.2, 7.74, 9.05], [-8.48, 1.32, 9.04], [-5.83, 1.36, 9.74], [-5.57, 7.71, 9.73], [-7.37, 3.4, 10.23], [-9.32, 5.66, 10.23], [-7.35, 1.77, 10.16], [-4.05, 7.29, 10.16], [-5.7, 4.53, 10.22], [-8.35, 4.53, 11.67], [-7.7, 1.08, 11.57], [-3.71, 7.99, 11.57], [-4.62, 3.45, 11.75], [-6.79, 5.62, 11.75], [-9.25, 0.0, 11.78], [-4.81, 9.07, 13.0], [-4.93, 2.75, 13.17], [-6.48, 6.32, 13.17], [-10.22, 1.12, 13.17], [-6.47, 7.95, 13.17], [-6.4, 3.24, 13.69], [-5.01, 5.82, 13.69], [-7.65, 5.82, 14.2], [-9.04, 3.24, 14.2], [-3.83, 7.95, 14.71], [-7.58, 1.12, 14.71], [-9.12, 6.32, 14.71], [-7.57, 2.75, 14.71], [-7.45, 9.07, 14.89], [-4.81, 9.07, 16.1], [-9.43, 5.64, 16.15], [-7.27, 3.43, 16.15], [-6.37, 7.96, 16.29], [-10.33, 1.1, 16.29], [-5.71, 4.53, 16.34], [-8.35, 4.53, 17.55], [-6.68, 7.28, 17.72], [-10.02, 1.78, 17.72], [-6.68, 5.65, 17.72], [-4.73, 3.41, 17.72], [-8.14, 7.78, 18.24], [-8.55, 1.29, 18.24], [-5.91, 1.29, 18.75], [-5.5, 7.78, 18.75], [-7.37, 3.41, 19.27], [-9.32, 5.65, 19.27], [-7.38, 1.78, 19.27], [-4.03, 7.28, 19.27], [-5.71, 4.53, 19.44], [-8.31, 4.54, 20.66], [-7.7, 1.09, 20.69], [-3.71, 7.97, 20.69], [-4.61, 3.41, 20.76], [-6.77, 5.7, 20.7], [-9.27, 0.01, 20.85], [-6.64, 0.02, 22.24], [-5.05, 2.7, 22.12], [-6.45, 6.34, 22.14], [-10.25, 1.11, 22.3], [-6.5, 7.97, 22.25], [-6.57, 3.12, 22.53], [-4.91, 5.96, 22.53], [-7.65, 5.76, 23.08], [-9.09, 3.18, 23.43], [-3.79, 8.1, 23.84], [-7.69, 1.05, 23.86], [-9.0, 6.28, 23.84], [-7.55, 2.66, 23.81], [-7.47, 9.06, 23.9], [-9.2, 5.32, 25.11], [-6.73, 3.31, 25.04], [-4.91, 3.94, 24.88], [-6.49, 3.36, 37.54], [-5.94, 1.29, 36.75], [-5.21, 2.53, 35.05], [-4.66, 0.47, 34.2], [-6.49, 3.35, 32.51], [-5.93, 1.29, 31.67], [-5.21, 2.53, 29.97], [-4.65, 0.46, 29.17], [-3.94, 1.68, 27.43], [-5.91, 1.25, 26.84], [-9.04, 5.0, 37.54], [-8.49, 2.94, 36.75], [-7.77, 4.17, 35.05], [-7.21, 2.11, 34.2], [-9.04, 5.0, 32.51], [-8.48, 2.94, 31.67], [-7.75, 4.17, 29.96], [-7.21, 2.13, 29.13], [-6.55, 3.33, 27.32], [-8.56, 2.89, 26.84], [-7.94, 0.88, 37.54], [-5.59, 7.88, 36.75], [-6.66, 0.05, 35.05], [-4.31, 7.06, 34.2], [-7.94, 0.88, 32.51], [-5.58, 7.88, 31.67], [-6.66, 0.05, 29.98], [-4.31, 7.05, 29.13], [-3.58, 8.31, 27.42], [-5.6, 7.92, 26.83], [0.07, 2.53, 37.54], [-9.94, 0.46, 36.75], [-9.22, 1.7, 35.05], [-6.87, 8.71, 34.2], [0.08, 2.52, 32.51], [-9.94, 0.46, 31.67], [-9.2, 1.7, 29.99], [-6.86, 8.71, 29.16], [-7.94, 0.87, 27.4], [-9.93, 0.46, 26.79], [-2.48, 4.18, 37.54], [-1.93, 2.11, 36.75], [-1.2, 3.35, 35.05], [-0.65, 1.29, 34.2], [-2.48, 4.17, 32.51], [-1.92, 2.11, 31.67], [-1.2, 3.35, 29.98], [-0.63, 1.28, 29.18], [0.08, 2.5, 27.47], [-1.9, 2.03, 26.91], [-5.04, 5.83, 37.54], [-4.48, 3.76, 36.75], [-3.76, 5.0, 35.05], [-3.21, 2.94, 34.2], [-5.03, 5.82, 32.51], [-4.48, 3.76, 31.67], [-3.76, 5.0, 29.96], [-3.21, 2.95, 29.14], [-2.47, 4.15, 27.36], [-4.48, 3.68, 26.78], [-7.59, 7.48, 37.54], [-7.04, 5.41, 36.75], [-6.32, 6.65, 35.05], [-5.76, 4.59, 34.2], [-7.59, 7.47, 32.51], [-7.03, 5.41, 31.67], [-6.3, 6.64, 29.97], [-5.76, 4.57, 29.12], [-5.02, 5.87, 27.26], [-7.02, 5.48, 26.85], [-1.38, 0.06, 37.54], [0.97, 7.06, 36.75], [-8.87, 8.3, 35.05], [-8.32, 6.24, 34.2], [-1.38, 0.05, 32.51], [0.98, 7.06, 31.67], [-8.86, 8.29, 29.99], [-8.31, 6.22, 29.16], [-7.57, 7.47, 27.44], [0.97, 7.12, 26.92], [-3.93, 1.71, 37.54], [-1.58, 8.71, 36.75], [-2.66, 0.88, 35.05], [-0.3, 7.88, 34.2], [-3.93, 1.7, 32.51], [-1.58, 8.71, 31.67], [-2.65, 0.88, 29.99], [-0.31, 7.9, 29.19], [-1.37, 0.05, 27.43], [-1.59, 8.72, 26.79], [-1.03, 6.65, 37.54], [-0.48, 4.59, 36.75], [0.25, 5.82, 35.05], [-9.77, 3.76, 34.2], [-1.03, 6.65, 32.51], [-0.47, 4.58, 31.67], [0.26, 5.81, 29.98], [-9.76, 3.76, 29.17], [-9.0, 5.02, 27.3], [-0.48, 4.59, 26.88], [-3.58, 8.3, 37.54], [-3.03, 6.23, 36.75], [-2.31, 7.47, 35.05], [-1.76, 5.41, 34.2], [-3.58, 8.29, 32.51], [-3.03, 6.23, 31.67], [-2.31, 7.47, 29.99], [-1.75, 5.4, 29.17], [-1.04, 6.67, 27.47], [-2.94, 6.26, 26.85]], "largest_force_eV_per_A": 0.042}, "notes_on_the_results": {"known_limit": "Against measurements of liquid metals on crystals with a gap, this method's works of separation did worse than predicting no change. They are those of ideal, clean faces, and can be many times the measured ones, above all on diamond, SiC and nitrides. ", "warnings": ["ZnSiO₃'s bare levels, and so the dipole, are those of its partly filled plane, and may be far from a real surface's. So may the line-up, where the crystals hardly bond."]}, "run_times": ["structure search with the learned potential PET-MAD and D3 (270 atoms): 1,018 s on 16 vCPUs (AMD EPYC).", "r²SCAN+rVV10 potentials and edges of a bulk crystal in our DFT code (20 atoms): 7 s on 16 vCPUs (AMD EPYC).", "HSE06 band edges of a bulk crystal in our DFT code (20 atoms): 13 s on 16 vCPUs (AMD EPYC).", "r²SCAN+rVV10 relaxation of a slab in our DFT code, 3 runs (110 to 270 atoms): 71 to 716 s each on 16 vCPUs (AMD EPYC).", "r²SCAN+rVV10 single point of a slab in our DFT code (270 atoms): 455 s on 60 vCPUs (Intel Xeon).", "r²SCAN+rVV10 single point of a slab in our DFT code, 2 runs (110 to 160 atoms): 106 to 109 s each on 16 vCPUs (AMD EPYC)."]}